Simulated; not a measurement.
{"property": "local vibrational modes of a defect", "host": "monoclinic ZrO₂", "formula": "ZrO2", "defect": "Si on a site of Zr paired with Si on a site of Zr", "symbol": "Si_Zr–Si_Zr", "charge": "+1", "space_group_of_the_host": "P2_1/c", "series": ["Local modes of Si on a site of Zr paired with another defect, in monoclinic ZrO₂", "Local modes of Si_Zr–Si_Zr in monoclinic ZrO₂, by charge", "Local modes of Si_Zr–Si_Zr(+1) across hosts"], "method": "Every value is calculated by DFT, and not measured, in the plane-wave PAW program VASP 6.6.1, and is in the meta-GGA r²SCAN unless it's under another method's name. The cell has 144 sites, on the lattice of r²SCAN in our DFT code, with one mean-value k-point, a cutoff of 500 eV and the PAW files O_GW_new, Si and Zr_sv_GW. Its charge has a uniform background, and its forces no correction for that. Each run began with a rough one in PBEsol, from neutral atoms, whose mismatch in charge can set off a BRMIX warning there. The form and spin that it starts from were the lowest at this charge in HSE06, in a search of many sites, shapes and spins in our DFT code, on an earlier build, in which this charge is stable for some Fermi levels. That leaves out states whose carrier spreads into the host's bands. Such a search misses a lower form in about 4% of cases. r²SCAN relaxed that start, and moved each light atom (Si#1 and Si#2) by ±0.02 Å along three axes. The other force constants began as the perfect supercell's in r²SCAN, with guessed springs for new bonds. Those that a local mode needs were then calculated, by further moves along it, until at least 95% of it lay along calculated moves. That analysis is by our own code. To compare methods, r²SCAN, the screened hybrid HSE06 and the GGAs PBEsol and RPBE were each set to relax the defect in a cell of 72 sites with one k-point, and to move it there along the highest of those modes, up to three (only the highest of a degenerate set), allowing for a small change in their shape. All keep that one lattice. Each method's own would change its values. There is no dispersion term, spin–orbit coupling, temperature or zero-point expansion of the lattice.", "lab_check": "For modes of heavier atoms, r²SCAN passed a check against 45 measured lines in semiconductors, with none in an oxide. It found no mode for one. Its harmonic values of the rest were 2.0% off on average and 9% at worst, and its changes between defects in one host were 8% off, with the right sign in 269 of the 270 that were over 3%. HSE06 was about 2% off, and PBEsol and RPBE 3 to 4% too low. Over both H and heavier atoms, 45 isotope shifts were 4.6% off. Most of the measured lines were read in abstracts, reviews and tables, and no mode in a gap of the host's bands was among them.", "known_error": "Most defects' modes in such crystals differ by under 3% between this cell and a smaller one. But among those for which the smaller was given up, as here, they differed by up to 15%, and no cell larger than this one was tried. Harder PAW files at 950 eV changed 115 defects' modes by 0.5% on average and 7% at most. Moving every atom changed three defects' by at most 0.2%. A mode near a band's edge can count as local in one cell and not in another, and one can be missed if it's weakly localised, above all in a gap, or if it lies mostly on a displaced neighbour. Under 1,000 cm⁻¹ HSE06's values, which come from its forces, are now and then rough. ", "definitions": "A local mode here lies outside the perfect crystal's phonon bands (over 1% above their top, or in a gap and 2.5% clear of them), and has at least 30% of its kinetic energy on the light atoms and their neighbours. The defect's other atoms may have modes of their own, which are given apart, and only where they were calculated and lie over 2% above the bands. The point group is that of the atoms within about 3 Å of the defect, to 0.05 Å. Modes that it makes degenerate are given as one, at their mean, since the cell's shape and its k-points can split them, and can lower the point group too. Wavenumbers are harmonic unless they're called anharmonic, and are for each element's commonest isotope. Whether a mode shows in infrared absorption or Raman scattering isn't calculated. A light atom's force constants and own wavenumbers are with every other atom held, along its three principal axes, and aren't lines of a spectrum. Its quartiles are those of the wavenumbers among which its kinetic energy along that axis is shared once all atoms move. Inside the host's bands these are rough, since they rest mostly on the perfect crystal's force constants, and are no sharp lines. A small v is a vacancy.", "notes": ["A smaller cell, of 72 sites, was tried first and given up. A light atom's bond came out 1.7% off the search's."], "structure_in_r²SCAN": {"shape": "One Si lies 0.78 Å from a 7-fold site of Zr, with 4 O at 1.63 to 1.66 Å. One Si lies 0.34 Å from a 7-fold site of Zr, with 6 O at 1.77 to 1.90 Å. Those two atoms are 3.21 Å apart.", "point_group": "C1", "atoms_Å": {"Si#1": "0.000 0.000 0.000", "Si#2": "0.796 -1.831 -2.520", "O#3": "-0.688 -1.026 1.071", "O#4": "-0.996 1.310 -0.010", "O#5": "1.641 -0.169 0.134", "O#6": "-0.177 -0.504 -1.570", "O#7": "-0.684 -2.792 -2.577", "O#8": "0.152 -1.084 -4.040", "O#9": "1.545 -2.647 -1.069", "O#10": "2.191 -0.673 -2.874", "O#11": "1.809 -3.117 -3.458", "O#12": "1.693 -0.642 2.263"}, "largest_force_left_eV/Å": 0.004}, "electrons_in_r²SCAN": {"net_spin_μB": 1, "moments_in_the_atoms'_spheres_μB": {"O#5": 0.32, "O#12": 0.5}, "least_gap_within_one_spin_at_the_k_point_eV": 1.11, "energies_of_other_net_spins_above_it_unrelaxed_with_72_sites_and_one_k_point_eV": {"3 μB": 4.35}}, "top_of_the_host's_phonon_bands_in_r²SCAN": "806 cm⁻¹, from the force constants of a perfect cell of 144 sites. Those lack the long-range field of the longest longitudinal optical waves, which may lie higher, or in a gap. Without that field a gap among the optical bands can also close, and a mode in it then isn't listed.", "local_modes": [{"r²SCAN_wavenumber_cm⁻¹": 920, "degeneracy": 1, "lies": "14% above the host's phonon bands", "motion": "It mainly stretches O#3–Si#1.", "shares_of_its_kinetic_energy": {"O#3": 0.49, "Si#1": 0.33, "O#6": 0.11}, "moves_for_a_longest_of_1": {"Si#1": "0.09 0.29 -0.54", "Si#2": "-0.02 0.05 0.01", "O#3": "-0.40 -0.64 0.66", "O#4": "0.06 -0.09 -0.01", "O#6": "0.05 0.16 0.44", "O#7": "-0.07 -0.10 0.01", "O#8": "0.01 0.01 -0.09"}, "changes_of_bonds_with_those_moves": {"Si#1–O#3": 1.57, "Si#1–O#4": -0.29, "Si#1–O#6": -0.88, "Si#2–O#7": 0.13, "Si#2–O#6": 0.25}, "isotopes_in_r²SCAN": [{"change": "³⁰Si in place of ²⁸Si at Si#1 and Si#2", "wavenumber_cm⁻¹": 910, "shift_cm⁻¹": -10.0}, {"change": "¹⁸O in place of ¹⁶O at O#3", "wavenumber_cm⁻¹": 899, "shift_cm⁻¹": -20.5}], "by_method_with_72_sites_and_one_k_point_cm⁻¹": {"r²SCAN": 916, "HSE06": 928, "PBEsol": 887, "RPBE": 894}, "methods'_range_as_%_of_their_mean": 4.5}, {"r²SCAN_wavenumber_cm⁻¹": 901, "degeneracy": 1, "lies": "12% above the host's phonon bands", "shares_of_its_kinetic_energy": {"Si#1": 0.45, "O#4": 0.25, "O#5": 0.22}, "moves_for_a_longest_of_1": {"Si#1": "0.86 -0.51 -0.06", "O#3": "-0.08 -0.07 0.06", "O#4": "-0.56 0.81 0.02", "O#5": "-0.92 0.13 -0.12", "O#6": "0.00 0.11 0.20", "O#7": "-0.05 -0.05 0.00", "O#9": "-0.01 -0.03 -0.05"}, "changes_of_bonds_with_those_moves": {"Si#1–O#3": 0.19, "Si#1–O#4": 1.91, "Si#1–O#5": -1.83, "Si#1–O#6": -0.34, "Si#2–O#6": 0.17}, "isotopes_in_r²SCAN": [{"change": "³⁰Si in place of ²⁸Si at Si#1 and Si#2", "wavenumber_cm⁻¹": 887, "shift_cm⁻¹": -13.5}], "by_method_with_72_sites_and_one_k_point_cm⁻¹": {"r²SCAN": 900, "HSE06": 942, "PBEsol": 871, "RPBE": 863}, "methods'_range_as_%_of_their_mean": 8.8}, {"r²SCAN_wavenumber_cm⁻¹": 869, "degeneracy": 1, "lies": "8% above the host's phonon bands", "motion": "It mainly stretches O#6–Si#1.", "shares_of_its_kinetic_energy": {"O#6": 0.54, "O#3": 0.21, "Si#1": 0.12, "O#4": 0.04, "O#7": 0.03}, "moves_for_a_longest_of_1": {"Si#1": "0.16 0.22 0.24", "O#3": "-0.26 -0.41 0.38", "O#4": "-0.16 0.20 -0.02", "O#5": "0.10 -0.04 0.03", "O#6": "-0.05 -0.39 -0.92", "O#7": "0.14 0.19 -0.01", "O#8": "-0.02 -0.05 0.17", "O#9": "-0.04 0.02 -0.06", "O#10": "-0.08 -0.04 0.00"}, "changes_of_bonds_with_those_moves": {"Si#1–O#3": 0.66, "Si#1–O#4": 0.19, "Si#1–O#6": 1.31, "Si#2–O#7": -0.22, "Si#2–O#8": -0.13, "Si#2–O#9": -0.1, "Si#2–O#6": -0.69}, "isotopes_in_r²SCAN": [{"change": "³⁰Si in place of ²⁸Si at Si#1 and Si#2", "wavenumber_cm⁻¹": 866, "shift_cm⁻¹": -3.5}, {"change": "¹⁸O in place of ¹⁶O at O#6", "wavenumber_cm⁻¹": 841, "shift_cm⁻¹": -28.5}], "by_method_with_72_sites_and_one_k_point_cm⁻¹": {"r²SCAN": 869, "HSE06": 892, "PBEsol": 836, "RPBE": 837}, "methods'_range_as_%_of_their_mean": 6.5}], "light_atoms_in_r²SCAN": [{"atom": "Si#1", "neighbours_Å": {"O#3": 1.635, "O#4": 1.646, "O#5": 1.655, "O#6": 1.658}, "principal_axes": [{"axis": "0.72 -0.56 0.40", "force_constant_eV/Å²": 47.2, "own_wavenumber_cm⁻¹": 677, "quartiles_cm⁻¹": [370, 570, 900]}, {"axis": "-0.56 -0.13 0.82", "force_constant_eV/Å²": 40.8, "own_wavenumber_cm⁻¹": 629, "quartiles_cm⁻¹": [320, 510, 900]}, {"axis": "-0.41 -0.82 -0.41", "force_constant_eV/Å²": 29.6, "own_wavenumber_cm⁻¹": 537, "quartiles_cm⁻¹": [210, 400, 790]}]}, {"atom": "Si#2", "neighbours_Å": {"O#7": 1.766, "O#8": 1.812, "O#9": 1.825, "O#10": 1.847, "O#11": 1.887, "O#6": 1.9}, "principal_axes": [{"axis": "0.87 0.27 0.41", "force_constant_eV/Å²": 24.8, "own_wavenumber_cm⁻¹": 491, "quartiles_cm⁻¹": [410, 480, 550]}, {"axis": "-0.15 -0.66 0.74", "force_constant_eV/Å²": 22.4, "own_wavenumber_cm⁻¹": 466, "quartiles_cm⁻¹": [370, 450, 520]}, {"axis": "0.47 -0.70 -0.54", "force_constant_eV/Å²": 14.9, "own_wavenumber_cm⁻¹": 381, "quartiles_cm⁻¹": [220, 340, 450]}]}], "bonds_by_method_with_72_sites_and_one_k_point_Å": {"mean from Si#1 to O#3, O#4, O#5 and O#6": {"r²SCAN": 1.65, "HSE06": 1.643, "PBEsol": 1.661, "RPBE": 1.663}, "mean from Si#2 to O#7, O#8 and O#9": {"r²SCAN": 1.791, "HSE06": 1.788, "PBEsol": 1.801, "RPBE": 1.801}}, "host_crystal": {"primitive_cell_Å": ["5.1534 0.0000 -0.0098", "0.0000 5.2249 0.0000", "-0.8617 0.0000 5.2606"], "supercell_matrices": {"144 sites": [[-1, -2, -1], [1, -2, 1], [-2, 1, 1]], "72 sites": [[-1, 1, 1], [-1, -1, 1], [1, 0, 2]]}}, "run_times": ["r²SCAN relaxation, force constants and local modes, in VASP, in the small cell (72 atoms): 11,042 s on 16 vCPUs (AMD EPYC).", "r²SCAN relaxation, force constants and local modes, in VASP, in the main cell (144 atoms): 16,350 s on 32 vCPUs (AMD EPYC).", "r²SCAN relaxation and displacements, in VASP, in the small cell (72 atoms): 2,871 s on 16 vCPUs (Intel Xeon).", "HSE06 relaxation and displacements, in VASP, in the small cell (72 atoms): 11,179 s on 32 vCPUs (AMD EPYC).", "PBEsol relaxation and displacements, in VASP, in the small cell (72 atoms): 1,600 s on 16 vCPUs (AMD EPYC).", "RPBE relaxation and displacements, in VASP, in the small cell (72 atoms): 1,679 s on 16 vCPUs (AMD EPYC).", "r²SCAN single point at another spin, in VASP, in the small cell (72 atoms): 191 s on 16 vCPUs (AMD EPYC)."]}